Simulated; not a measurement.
{"property": "how strain changes a point defect's energies", "host": "SiGe ordered as zinc blende", "formula": "SiGe", "defect": "P on a site of Ge paired with an interstitial O", "symbol": "P_Ge–O_i", "method": "Plane-wave PAW DFT, in a supercell of 256 sites with one k-point away from Γ, Gaussian smearing of 0.01 eV and no symmetry, at 0 K and without vibrations, dispersion or spin–orbit coupling. Each charge starts from its own lowest site, structure and spin, which a search of many sites, rebonded shapes and random moves had found in r²SCAN and HSE06, without strain and with an older build. HSE06 relaxed the atoms to 0.005 eV/Å without strain, and to 0.01 at each strain of the series. DD-r²SCAN and r²SCAN each moved the atoms again, without strain. Each method has its own lattice and elastic constants, and its cutoff's middle is 510 eV in HSE06, 570 eV in DD-r²SCAN and 570 eV in r²SCAN. DD-r²SCAN is a dielectric-dependent global hybrid on r²SCAN, whose 7.7% of exact exchange is the inverse of r²SCAN's optical permittivity. G₀W₀ gives only the slope of the host's gap, on r²SCAN's orbitals and lattice and among 6×6×6 k-points. Each relaxed cell was searched for lower electronic states. A strained one starts from the unstrained structure and magnetic order, so another form may come lower under strain. Dipoles come from the stress less the perfect supercell's, averaged over the defect's own symmetry. Charged formation energies have Kumagai and Oba's correction, with r²SCAN's static permittivity and its slope in the strain. Their dipoles take the band edge's own slope, in place of the program's estimated offset.", "known_error": "Against measurements, and as a share of their mean size, HSE06 missed the volumes of 12 dopants in Si, Ge, GaAs and diamond by 20% on average, the pressure shifts of 16 levels in Si, Ge, GaAs and InP by 19%, and the traceless dipoles of 6 defects in Si and diamond by 26%, with every clear sign right. Most of those levels' shifts are largely the band's own. No other host was checked, and so no oxide or nitride.", "definitions": "Strain and stress are positive in tension. The conventional cell's a lies along x and its b in the plane of x and y, and tensors are listed as xx, yy, zz, yz, xz and xy. The elastic dipole is minus the formation energy's slope in the strain, with the atoms' chemical potentials fixed. The relaxation volume is that energy's slope in the pressure, where 1 Å³ is 6.24 meV/GPa. It's the crystal's change of volume at a fixed number of sites. An atom's listed neighbours are only its nearest, and may leave out bonds that are over about a tenth longer. A charged defect's values depend on where its electrons go, and have the Fermi level tied to the valence band's top unless they name the conduction band. Where a strain splits either edge, dipoles and slopes take its mean, while the series takes the highest valence state and the lowest conduction one. Under biaxial strain the crystal is a film on the named plane with a free face, and under uniaxial stress a bar along the named direction with free sides, both by linear elasticity. Slopes are for the printed orientation under each equivalent plane or direction. The series takes at each sign the one that lowers the energy most, as if the defect could turn. Each charge is oriented and turned by itself, so the difference of two charges' printed slopes needn't be a level's.", "notes": [], "host_crystal": {"space_group": "F-43m", "a_b_c_Å": {"HSE06": [5.551, 5.551, 5.551], "DD-r²SCAN": [5.538, 5.538, 5.538], "r²SCAN": [5.547, 5.547, 5.547]}, "volume_per_atom_Å3": {"HSE06": 21.38, "DD-r²SCAN": 21.24, "r²SCAN": 21.33}, "bulk_modulus_GPa": {"HSE06": 85, "DD-r²SCAN": 87, "r²SCAN": 84}, "elastic_constants_in_HSE06_GPa": {"C11": 150, "C12": 53, "C44": 76}, "band_gap_eV": {"HSE06": 1.1, "DD-r²SCAN": 1.08, "r²SCAN": 0.77}, "gap_under_pressure_meV_per_GPa": {"HSE06": -17.4, "DD-r²SCAN": -16.5, "r²SCAN": -17.6, "G₀W₀": -11.4}, "dipole_to_add_per_unit_charge_for_the_conduction_band_in_HSE06_eV": [-1.5, -1.5, -1.5, 0.0, 0.0, 0.0]}, "states": [{"charge": 1, "net_spin_μB": 0, "structure_in_HSE06": {"point_group_within_0.04_Å": "m", "in_words": "One P has 4 Si at 2.30 to 2.36 Å, and lies 0.21 Å from a site of Ge, which in the perfect crystal has 4 neighbours at a mean 2.40 Å. One O lies between the sites, with 1 Si at 1.59 Å and 1 Ge at 1.79 Å. The host's other largest moves are Ge by 0.49 Å and Si by 0.37 Å.", "nearest_atoms_Å": ["P -0.10 -0.99 0.99", "O 0.10 0.99 -0.99", "Si 1.35 0.29 -0.29", "Ge -0.47 2.20 -2.20", "Si 1.23 -2.31 2.32", "Si -1.49 0.49 2.21", "Si -1.49 -2.21 -0.49"]}, "Bader_charges_and_volumes_in_HSE06": "P -1.60 e and 27.1 Å³; O -1.55 e and 15.7 Å³; the perfect host's Ge -0.29 e and 23.2 Å³; the perfect host's Si +0.29 e and 19.5 Å³", "elastic_dipole_eV": {"HSE06": [3.3, 4.0, 4.0, -4.5, 4.2, -4.2], "DD-r²SCAN": [3.5, 4.1, 4.1, -4.6, 4.3, -4.3], "r²SCAN": [3.5, 4.1, 4.1, -4.5, 4.2, -4.2]}, "relaxation_volume_Å3": {"HSE06": 7.0, "DD-r²SCAN": 7.3, "r²SCAN": 7.4}, "relaxation_volume_with_the_Fermi_level_at_the_conduction_band_Å3": {"HSE06": 4.3, "DD-r²SCAN": 4.6, "r²SCAN": 4.6}, "slopes_of_the_formation_energy": {"meV_per_%_of_biaxial_strain": {"(0 0 1), (0 1 0)": {"HSE06": -45, "DD-r²SCAN": -47, "r²SCAN": -47}, "(1 0 0)": {"HSE06": -56, "DD-r²SCAN": -58, "r²SCAN": -58}}, "meV_per_%_of_strain_under_uniaxial_stress": {"[1 1 0], [1 0 -1]": {"HSE06": 22, "DD-r²SCAN": 21, "r²SCAN": 20}, "[1 -1 0], [1 0 1]": {"HSE06": -65, "DD-r²SCAN": -67, "r²SCAN": -66}, "[0 1 1]": {"HSE06": 20, "DD-r²SCAN": 20, "r²SCAN": 19}, "[0 1 -1]": {"HSE06": -74, "DD-r²SCAN": -76, "r²SCAN": -75}}}}, {"charge": -1, "net_spin_μB": 0, "structure_in_HSE06": {"point_group_within_0.04_Å": "mm2", "in_words": "One P has 4 Si at 2.28 to 2.39 Å and 1 O at 2.58 Å, and lies 0.28 Å from a site of Ge, which in the perfect crystal has 4 neighbours at a mean 2.40 Å. One O lies between the sites, with 2 Si at 1.72 Å. The host's other largest moves are Si by 0.45 Å and Si by 0.44 Å.", "nearest_atoms_Å": ["O -1.29 0.00 0.00", "P 1.29 0.00 0.00", "Si -0.53 1.09 1.09", "Si -0.53 -1.09 -1.09", "Si 2.48 1.38 -1.38", "Si 2.48 -1.38 1.38"]}, "Bader_charges_and_volumes_in_HSE06": "P -1.60 e and 27.2 Å³; O -1.68 e and 12.5 Å³", "elastic_dipole_eV": {"HSE06": [1.8, -1.5, -1.5, -1.5, 0.0, 0.0], "DD-r²SCAN": [2.4, -1.3, -1.3, -1.6, 0.0, 0.0], "r²SCAN": [2.4, -1.3, -1.3, -1.6, 0.0, 0.0]}, "relaxation_volume_Å3": {"HSE06": -0.8, "DD-r²SCAN": -0.2, "r²SCAN": -0.1}, "relaxation_volume_with_the_Fermi_level_at_the_conduction_band_Å3": {"HSE06": 2.0, "DD-r²SCAN": 2.5, "r²SCAN": 2.7}, "slopes_of_the_formation_energy": {"meV_per_%_of_biaxial_strain": {"(0 0 1), (0 1 0)": {"HSE06": -14, "DD-r²SCAN": -20, "r²SCAN": -20}, "(1 0 0)": {"HSE06": 44, "DD-r²SCAN": 43, "r²SCAN": 42}}, "meV_per_%_of_strain_under_uniaxial_stress": {"[1 1 0], [1 -1 0], [1 0 -1], [1 0 1]": {"HSE06": -7, "DD-r²SCAN": -10, "r²SCAN": -10}, "[0 1 1]": {"HSE06": 37, "DD-r²SCAN": 37, "r²SCAN": 36}, "[0 1 -1]": {"HSE06": 5, "DD-r²SCAN": 4, "r²SCAN": 4}}}}], "levels": [{"transition": "(+1/-1)", "above_the_valence_band_eV": {"HSE06": 0.96, "DD-r²SCAN": 0.89, "r²SCAN": 0.7}, "growth_of_its_distance_from_the_valence_band_meV_per_GPa": {"HSE06": -24, "DD-r²SCAN": -23, "r²SCAN": -23}, "growth_of_its_distance_from_the_conduction_band_meV_per_GPa": {"HSE06": 7, "DD-r²SCAN": 7, "r²SCAN": 6}}], "agreement_of_the_methods": "Each of the defect's volumes and slopes has 3 methods. Of the 16 that aren't close to zero, they agree on every sign, and their range is a median 6% of the largest size. They agree on the order of the charges' volumes.", "series_in_HSE06": {"hydrostatic_pressure": {"volume_change_%": [-1.5, 0.0, 1.5], "pressure_GPa": [1.32, 0.0, -1.23], "band_gap_eV": [1.074, 1.096, 1.118], "charge_+1": {"change_in_formation_energy_meV": [57, 0, -55], "the_same_at_the_conduction_band_meV": [34, 0, -34], "mean_distance_from_P_to_its_4_nearest_Si_Å": [2.324, 2.337, 2.349], "mean_distance_from_O_to_its_1_nearest_Si_Å": [1.594, 1.594, 1.594]}, "charge_-1": {"change_in_formation_energy_meV": [-8, 0, 5], "mean_distance_from_P_to_its_4_nearest_Si_Å": [2.326, 2.337, 2.347], "mean_distance_from_O_to_its_2_nearest_Si_Å": [1.72, 1.72, 1.719]}, "(+1/-1)_above_the_valence_band_eV": [0.923, 0.955, 0.985]}, "biaxial_strain_on_(0 0 1)_unless_another_is_named": {"strain_%": [-2.0, -1.0, 0.0, 1.0, 2.0], "stress_GPa": [-3.53, -1.71, 0.0, 1.6, 3.09], "volume_change_per_unit_strain": 1.29, "band_gap_eV": [0.855, 0.978, 1.096, 0.923, 0.756], "rise_of_the_valence_top_beyond_its_mean_slope_meV": [99, 47, 0, 88, 174], "what_spin–orbit_coupling_would_add_to_that_rise_meV": [1, 0, 0, -29, -41], "charge_+1": {"plane": ["(0 0 1)", "(0 0 1)", null, "(1 0 0)", "(1 0 0)"], "change_in_formation_energy_meV": [181, 90, 0, 32, 62], "the_same_at_the_conduction_band_meV": [-60, -28, 0, -141, -279], "mean_distance_from_P_to_its_4_nearest_Si_Å": [2.315, 2.325, 2.337, 2.347, 2.357], "mean_distance_from_O_to_its_1_nearest_Si_Å": [1.595, 1.594, 1.594, 1.594, 1.595]}, "charge_-1": {"plane": ["(1 0 0)", "(1 0 0)", null, "(0 0 1)", "(0 0 1)"], "change_in_formation_energy_meV": [-199, -94, 0, -103, -206], "mean_distance_from_P_to_its_4_nearest_Si_Å": [2.328, 2.332, 2.337, 2.348, 2.36], "mean_distance_from_O_to_its_2_nearest_Si_Å": [1.712, 1.716, 1.72, 1.718, 1.717]}, "(+1/-1)_above_the_valence_band_eV": [0.765, 0.863, 0.955, 0.888, 0.821], "notes": ["At +2%, (+1/-1) lies in the conduction band, so the charge -1 isn't stable in the gap there, though the supercell holds it."]}, "uniaxial_stress_along_[1 1 0]_unless_another_is_named": {"strain_%": [-1.0, 0.0, 1.0], "stress_GPa": [-1.62, 0.0, 1.55], "volume_change_per_unit_strain": 0.62, "band_gap_eV": [0.99, 1.096, 1.006], "rise_of_the_valence_top_beyond_its_mean_slope_meV": [71, 0, 42], "what_spin–orbit_coupling_would_add_to_that_rise_meV": [-25, 0, -8], "charge_+1": {"direction": ["[1 1 0]", null, "[0 1 -1]"], "change_in_formation_energy_meV": [49, 0, -31], "the_same_at_the_conduction_band_meV": [-58, 0, -122], "mean_distance_from_P_to_its_4_nearest_Si_Å": [2.332, 2.337, 2.341], "mean_distance_from_O_to_its_1_nearest_Si_Å": [1.594, 1.594, 1.594]}, "charge_-1": {"direction": ["[0 1 1]", null, "[1 1 0]"], "change_in_formation_energy_meV": [-110, 0, -53], "mean_distance_from_P_to_its_4_nearest_Si_Å": [2.335, 2.337, 2.342], "mean_distance_from_O_to_its_2_nearest_Si_Å": [1.717, 1.72, 1.719]}, "(+1/-1)_above_the_valence_band_eV": [0.876, 0.955, 0.944]}}, "run_times": ["HSE06 relaxation and search for lower states of the perfect supercell, in the DFT code (256 atoms): 78 s on one H200.", "HSE06 relaxation and search for lower states, in the DFT code (257 atoms): 93 s on one H100.", "HSE06 relaxations and searches for lower states under strain of the perfect supercell, in the DFT code, 4 runs (256 atoms): 139 to 271 s each on one H200.", "HSE06 relaxations and searches for lower states under strain of the perfect supercell, in the DFT code, 2 runs (256 atoms): 152 to 154 s each on one H100.", "HSE06 relaxations and searches for lower states under strain, in the DFT code, 2 runs (257 atoms): 643 to 718 s each on one H200.", "HSE06 relaxation and search for lower states, in the DFT code (257 atoms): 96 s on one H200.", "DD-r²SCAN relaxation and search for lower states of the perfect supercell, in the DFT code (256 atoms): 102 s on one H200.", "DD-r²SCAN relaxation and search for lower states, in the DFT code, 2 runs (257 atoms): 104 to 106 s each on one H200.", "r²SCAN relaxation and search for lower states of the perfect supercell, in the DFT code (256 atoms): 176 s on 32 vCPUs (AMD EPYC).", "r²SCAN relaxation and search for lower states, in the DFT code, 2 runs (257 atoms): 290 to 359 s each on 32 vCPUs (AMD EPYC)."]}